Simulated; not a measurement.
{"material": "P4₂/mnm IrO₂(100) on P4₂/mnm ZnSb₂O₆(100)", "family": "metals on semiconductors and insulators", "design": {"substrate": "ZnSb2O6", "film": "IrO2", "fit": 1}, "method": "One abrupt interface between two stoichiometric slabs in vacuum, at 0 K, with the film strained to the substrate. Indices are on the axes of each space group's standard setting. Each crystal was relaxed beforehand in r²SCAN+rVV10 in VASP. The learned potential PET-MAD ranked its faces and endings, and with D3 chose the arrangement, and but for magnetic metals and some other magnets set the film's thinning and inner displacements and each slab's far face, which DFT holds as they are. r²SCAN+rVV10 in our DFT code (PAW, 480 eV, dipole correction) relaxed up to 6 Å on each side of the interface, and the same atoms of each slab alone, for up to three pairs of endings. The values are those of the pair with the highest work of separation less the cost of its two cuts, which is the potential's less what the bare slabs gain in DFT. Band edges are those of the unstrained bulk crystals in HSE06, plus any spin–orbit shift from r²SCAN in VASP, lined up by the atoms' potentials in each slab's middle, and followed to the interface along any field there.", "check_against_measurements": {"summary": "The barriers were compared with published measurements on 249 pairs, whatever face was measured and with a pair's two barriers related by its measured gap, and were 0.45 eV off for electrons and 0.53 for holes (root mean square), with the largest misses on wide gaps. Their differences between two substrates under one metal beat predicting none, though for electrons only narrowly without the gaps of over 5 eV, but those between two metals on one substrate didn't: they were 0.44 eV off against 0.38, though 70% of those measured at 0.2 eV or more had the right sign. The works were compared with those of 62 pairs, mostly from liquid drops on ceramics or glass and then raised by 28% (the median by which the solid metals' calculated surface energies exceed their liquids' measured surface tensions), and were 0.76 J/m² too high on average, most of all on nitrides, SiC and diamond, and their differences were worse than predicting none (1.04 against 0.54 J/m²). The dipole is unchecked. Where two metals' barriers were calculated to differ by 0.65 eV or more, the measured difference was typically a third of that, so a ranking of metals is the calculation's, and may not hold in real contacts. The 25 electron barriers that were calculated at 0.6 eV or less, with 1.5 eV or more for holes, were 0.5 eV too low on average. About a fifth of the library was added after this comparison: most of its magnets, ordered alloys and semimetals, every crystal of over 24 atoms, and those with Pr, Nd or a noble gas. Eleven electron barriers with those metals, seven of them Cr's, were then 0.77 eV off, or 0.43 without Cr on BN, which was 2.2 eV too low. Three more were stopped unfinished.", "properties": {"electron barrier": {"bar": "missed, with an error in a change of substrate of 0.63 eV, against a bar of 0.40 and 1.31 for predicting no change", "least_change_taken_as_resolved": "0.65 eV"}, "hole barrier": {"bar": "missed, with an error in a change of substrate of 0.80 eV, against a bar of 0.40 and 1.71 for predicting no change", "least_change_taken_as_resolved": "0.8 eV"}}, "failed": {"a barrier's change between two metals on one substrate": "an error of 0.44 eV, against a bar of 0.40 and 0.38 for predicting no change", "work of separation": "an error in a change of 1.04 J/m², against a bar of 0.45 and 0.54 for predicting no change"}}, "known_limit": "Against measurements of liquid metals on crystals with a gap, this method's works of separation did worse than predicting no change. They are those of ideal, clean faces, and can be many times the measured ones, above all on diamond, SiC and nitrides.", "warnings": ["Nothing tests how far the two crystals would react in time, or whether this interface could be grown. Other faces, endings or oxygen contents can give very different values."], "caution": "Some of these results are doubtful; see the notes after them.", "substrate": {"formula": "ZnSb2O6", "space_group": "P4_2/mnm", "lattice_lengths_A": [4.668, 4.668, 9.299], "face": "(100)", "cells_in_the_ending": 1, "outer_planes_before_relaxing": "O₃, ZnSb₂ at 0.9 Å, O₃ at 1.8 Å, O₃ at 2.3 Å", "on_the_relaxed_bare_face": "each element's outermost atom lies at a depth of 0.0 Å for O, 0.8 Å for Zn and 1.1 Å for Sb", "hse06_gap_eV": 2.81, "r2scan_rvv10_gap_without_spin_orbit_coupling_eV": 1.65, "spin_orbit_coupling_included": true, "bare_ionisation_energy_eV": 9.42, "bare_electron_affinity_eV": 6.61}, "film": {"formula": "IrO2", "space_group": "P4_2/mnm", "lattice_lengths_A": [4.47, 4.47, 3.159], "face": "(100)", "cells_in_the_ending": 1, "outer_planes_before_relaxing": "O, Ir at 0.9 Å, O at 1.7 Å, O at 2.2 Å", "on_the_relaxed_bare_face": "each element's outermost atom lies at a depth of 0.0 Å for O and 1.0 Å for Ir", "note": "The lattice lengths are the unstrained crystal's, and the bare levels the strained film's.", "bare_work_function_eV": 6.28}, "fit": "3 cells of IrO₂(100) on 1 of ZnSb₂O₆(100), with [010] along [010], in 43.4 Å² and 126 atoms; the film is strained by +4.4% and −1.9% in the plane and −2.2% along its normal", "values": {"electron_barrier_eV": -0.0, "hole_barrier_eV": 2.81, "work_of_separation_J_per_m2": 3.87, "shortest_distance_across_A": 1.99, "interface_dipole_eV": -0.33}, "standard_errors": {"electron_barrier_eV": 0.2, "hole_barrier_eV": 0.2, "interface_dipole_eV": 0.2}, "definitions": {"electron_barrier_eV": "The substrate's conduction edge less the Fermi level.", "hole_barrier_eV": "The Fermi level less the substrate's valence edge.", "work_of_separation_J_per_m2": "The energy to part the interface into two relaxed slabs, with the film still strained.", "shortest_distance_across_A": "The shortest distance between an atom of the substrate and one of the film.", "interface_dipole_eV": "How far joining raises the film's levels against the substrate's, from where a common vacuum level puts them.", "standard_errors": "Rough allowances for tied endings, a field in a slab, charge in r²SCAN's bands or a semimetal's gap on the k-mesh. They aren't statistical, and leave out the method's own error."}, "search": ["the learned potential PET-MAD, with D3's dispersion, relaxed 32 placings, and has a work of separation of 3.46 J/m² for this one", "ZnSb₂O₆ ends, before relaxing and in one cell of its face, in O₃, ZnSb₂ at 0.9 Å, O₃ at 1.8 Å, O₃ at 2.3 Å", "IrO₂ ends, before relaxing and in one cell of its face, in O, Ir at 0.9 Å, O at 1.7 Å, O at 2.2 Å"], "other_endings": [], "bonding": "shortest distance across 1.99 Å (Ir–O, the film's atom first); contacts within 1.17 times their covalent radii and 0.7 Å of both atoms' shortest: Ir–O 6.9 per nm² at 1.99–2.02 Å, O–Sb 4.6 per nm² at 2.01 Å, O–Zn 2.3 per nm² at 2.04 Å", "structure": {"cell_A": [[4.668, 0.0, 0.0], [0.0, 9.299, 0.0], [0.0, 0.0, 44.8]], "symbols": "O O O Zn Sb Sb O O O O O O Zn Sb Sb O O O O O O Zn Sb Sb O O O O O O Zn Sb Sb O O O O O O Zn Sb Sb O O O O O O Zn Sb Sb O O O O O O Zn Sb Sb O O O O O O Zn Sb Sb O O O O Ir O O Ir O O Ir O O Ir O O Ir O O Ir O O Ir O O Ir O O Ir O O Ir O O Ir O O Ir O O Ir O O Ir O O Ir O O Ir O O Ir O O Ir O", "substrate_atoms": 72, "positions_from_the_learned_potential_A": [[2.95, 6.35, 6.53], [2.94, 2.95, 6.53], [3.11, 0.0, 6.69], [2.57, 4.65, 7.37], [2.39, 1.57, 7.68], [2.39, 7.73, 7.68], [1.29, 9.3, 8.39], [1.24, 3.0, 8.47], [1.24, 6.3, 8.47], [3.66, 7.72, 9.14], [3.67, 1.58, 9.14], [3.71, 4.65, 9.1], [0.03, 0.0, 10.03], [4.65, 6.2, 9.98], [4.65, 3.1, 9.98], [0.89, 4.65, 10.85], [0.94, 1.61, 10.9], [0.95, 7.69, 10.9], [3.27, 6.25, 11.41], [3.27, 3.05, 11.41], [3.23, 0.0, 11.46], [2.33, 4.65, 12.33], [2.33, 1.56, 12.33], [2.33, 7.74, 12.33], [1.45, 0.0, 13.21], [1.4, 3.04, 13.26], [1.4, 6.26, 13.26], [3.74, 7.69, 13.73], [3.74, 1.61, 13.73], [3.78, 4.65, 13.78], [0.0, 0.0, 14.66], [0.0, 6.21, 14.66], [0.0, 3.09, 14.66], [0.88, 4.65, 15.55], [0.93, 1.61, 15.59], [0.93, 7.69, 15.59], [3.26, 6.26, 16.07], [3.26, 3.04, 16.07], [3.22, 0.0, 16.11], [2.33, 4.65, 17.0], [2.33, 1.56, 17.0], [2.33, 7.74, 17.0], [1.45, 0.0, 17.88], [1.4, 3.04, 17.93], [1.4, 6.26, 17.93], [3.74, 7.69, 18.4], [3.74, 1.61, 18.4], [3.78, 4.65, 18.45], [0.0, 0.0, 19.33], [0.0, 6.21, 19.33], [0.0, 3.09, 19.33], [0.88, 4.65, 20.23], [0.92, 1.6, 20.27], [0.92, 7.69, 20.27], [3.27, 6.26, 20.76], [3.27, 3.04, 20.76], [3.22, 9.3, 20.79], [2.35, 4.65, 21.64], [2.33, 1.55, 21.67], [2.33, 7.75, 21.67], [1.44, 0.0, 22.57], [1.43, 3.06, 22.61], [1.43, 6.25, 22.61], [3.73, 7.7, 23.08], [3.73, 1.6, 23.08], [3.83, 4.65, 23.13], [4.64, 0.0, 24.04], [0.01, 6.24, 23.99], [0.01, 3.06, 23.98], [0.91, 4.65, 24.92], [0.87, 1.59, 24.96], [0.87, 7.71, 24.96], [0.53, 7.75, 38.27], [0.03, 0.0, 37.23], [3.78, 7.75, 36.36], [1.53, 0.01, 36.03], [2.33, 7.75, 35.07], [3.2, 0.0, 34.17], [0.88, 7.75, 33.76], [4.66, 0.01, 32.87], [3.76, 7.75, 32.02], [1.42, 0.0, 31.52], [2.32, 7.75, 30.68], [3.22, 0.0, 29.81], [0.88, 7.75, 29.35], [4.66, 0.0, 28.48], [3.78, 7.76, 27.61], [1.43, 0.0, 27.16], [2.32, 7.76, 26.3], [3.12, 0.0, 25.41], [0.53, 1.56, 38.27], [0.03, 3.1, 37.23], [3.78, 1.55, 36.36], [1.53, 3.11, 36.03], [2.33, 1.56, 35.07], [3.2, 3.1, 34.17], [0.88, 1.55, 33.76], [4.66, 3.11, 32.87], [3.76, 1.55, 32.02], [1.42, 3.1, 31.52], [2.32, 1.55, 30.68], [3.21, 3.1, 29.81], [0.88, 1.55, 29.35], [4.67, 3.1, 28.48], [3.78, 1.55, 27.61], [1.46, 3.11, 27.18], [2.32, 1.54, 26.3], [3.21, 3.1, 25.38], [0.53, 4.65, 38.27], [0.03, 6.2, 37.23], [3.78, 4.65, 36.36], [1.53, 6.2, 36.03], [2.33, 4.66, 35.07], [3.2, 6.2, 34.17], [0.88, 4.65, 33.76], [4.66, 6.2, 32.87], [3.76, 4.65, 32.02], [1.42, 6.2, 31.52], [2.33, 4.65, 30.68], [3.22, 6.2, 29.81], [0.88, 4.65, 29.35], [4.67, 6.2, 28.48], [3.79, 4.65, 27.61], [1.46, 6.19, 27.18], [2.35, 4.65, 26.32], [3.21, 6.21, 25.38]], "relaxed_positions_A": [[2.95, 6.35, 6.53], [2.94, 2.95, 6.53], [3.11, 0.0, 6.69], [2.57, 4.65, 7.37], [2.39, 1.57, 7.68], [2.39, 7.73, 7.68], [1.29, 9.3, 8.39], [1.24, 3.0, 8.47], [1.24, 6.3, 8.47], [3.66, 7.72, 9.14], [3.67, 1.58, 9.14], [3.71, 4.65, 9.1], [0.03, 0.0, 10.03], [4.65, 6.2, 9.98], [4.65, 3.1, 9.98], [0.89, 4.65, 10.85], [0.94, 1.61, 10.9], [0.95, 7.69, 10.9], [3.27, 6.25, 11.41], [3.27, 3.05, 11.41], [3.23, 0.0, 11.46], [2.33, 4.65, 12.33], [2.33, 1.56, 12.33], [2.33, 7.74, 12.33], [1.45, 0.0, 13.21], [1.4, 3.04, 13.26], [1.4, 6.26, 13.26], [3.74, 7.69, 13.73], [3.74, 1.61, 13.73], [3.78, 4.65, 13.78], [0.0, 0.0, 14.66], [0.0, 6.21, 14.66], [0.0, 3.09, 14.66], [0.88, 4.65, 15.55], [0.93, 1.61, 15.59], [0.93, 7.69, 15.59], [3.26, 6.26, 16.07], [3.26, 3.04, 16.07], [3.22, 0.0, 16.11], [2.33, 4.65, 17.0], [2.33, 1.56, 17.0], [2.33, 7.74, 17.0], [1.45, 0.0, 17.88], [1.4, 3.04, 17.93], [1.4, 6.26, 17.93], [3.74, 7.69, 18.4], [3.74, 1.61, 18.4], [3.78, 4.65, 18.45], [0.0, 0.0, 19.33], [0.0, 6.21, 19.33], [0.0, 3.09, 19.33], [0.88, 4.65, 20.21], [0.93, 1.61, 20.26], [0.93, 7.69, 20.26], [3.27, 6.26, 20.74], [3.27, 3.04, 20.74], [3.22, 9.3, 20.77], [2.35, 4.65, 21.65], [2.33, 1.55, 21.66], [2.33, 7.75, 21.66], [1.44, 0.0, 22.54], [1.42, 3.05, 22.59], [1.42, 6.25, 22.59], [3.73, 7.69, 23.06], [3.73, 1.61, 23.06], [3.83, 4.65, 23.13], [4.65, -0.0, 24.04], [0.01, 6.24, 23.98], [0.01, 3.06, 23.98], [0.91, 4.65, 24.9], [0.87, 1.59, 24.93], [0.88, 7.71, 24.93], [0.55, 7.75, 38.23], [0.04, 0.0, 37.19], [3.79, 7.75, 36.33], [1.54, 0.01, 35.99], [2.35, 7.75, 35.03], [3.21, 0.0, 34.14], [0.89, 7.75, 33.72], [4.68, 0.01, 32.83], [3.77, 7.75, 31.99], [1.43, 0.0, 31.49], [2.34, 7.75, 30.64], [3.23, 0.0, 29.78], [0.89, 7.75, 29.33], [4.67, 0.0, 28.46], [3.79, 7.76, 27.6], [1.43, 0.0, 27.15], [2.33, 7.76, 26.29], [3.13, 0.0, 25.41], [0.55, 1.55, 38.23], [0.04, 3.1, 37.19], [3.79, 1.55, 36.33], [1.54, 3.1, 35.99], [2.35, 1.56, 35.03], [3.21, 3.1, 34.14], [0.89, 1.55, 33.72], [4.68, 3.1, 32.83], [3.77, 1.55, 31.99], [1.43, 3.1, 31.49], [2.34, 1.55, 30.64], [3.22, 3.1, 29.78], [0.89, 1.55, 29.33], [4.68, 3.1, 28.45], [3.79, 1.54, 27.6], [1.48, 3.1, 27.16], [2.33, 1.54, 26.29], [3.23, 3.09, 25.37], [0.55, 4.65, 38.23], [0.04, 6.2, 37.19], [3.79, 4.65, 36.33], [1.54, 6.2, 35.99], [2.35, 4.65, 35.03], [3.21, 6.2, 34.14], [0.89, 4.65, 33.72], [4.68, 6.2, 32.83], [3.77, 4.65, 31.99], [1.43, 6.2, 31.49], [2.34, 4.65, 30.64], [3.22, 6.2, 29.78], [0.89, 4.65, 29.32], [4.68, 6.2, 28.46], [3.82, 4.65, 27.59], [1.48, 6.2, 27.16], [2.36, 4.65, 26.3], [3.23, 6.21, 25.37]], "largest_force_eV_per_A": 0.044}, "notes_on_the_results": {"warnings": ["The Fermi level has reached r²SCAN's own conduction band, whose carriers hold it back, so the barriers are less sure. The edges are read just behind the relaxed atoms.", "A negative barrier's size isn't reliable, since the edges were corrected after the charge had settled, and the k-mesh misses the band's extremum. It means that there is little or no barrier, and that the other is about the gap."]}, "run_times": ["structure search with the learned potential PET-MAD and D3 (126 atoms): 380 s on 16 vCPUs (AMD EPYC).", "r²SCAN+rVV10 potentials and edges of a bulk crystal in our DFT code (18 atoms): 7 s on 16 vCPUs (AMD EPYC).", "HSE06 band edges of a bulk crystal in our DFT code (18 atoms): 8 s on 16 vCPUs (AMD EPYC).", "r²SCAN+rVV10 relaxation of a slab in our DFT code, 3 runs (54 to 126 atoms): 45 to 445 s each on 16 vCPUs (AMD EPYC, Intel Xeon).", "r²SCAN+rVV10 single point of a slab in our DFT code, 3 runs (54 to 126 atoms): 68 to 425 s each on 16 vCPUs (Intel Xeon)."]}